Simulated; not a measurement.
{"formula": "Sc2Zr3Sn4", "space_group": "P2_1/c", "property": "Bader charges", "method": {"name": "r²SCAN, with Bader's analysis of the density", "program": "our DFT code", "known_error": "In our tests on over 100 crystals, our DFT code's and VASP's mean charges of an element differed by 0.01 e in the median, and by about 0.3 e at most, in perchlorates, where our DFT code's match a calculation with all the electrons."}, "notes": ["Sites are numbered by element in the order of the structure's list, and are given only where an element's atoms differ by 0.05 e or more.", "A Bader charge is not an oxidation state: in a salt it's usually smaller, and in an alloy it also counts how the atoms share the space.", "Our own script averages the atoms' charges, and gives any maximum of the density on a bond between two like atoms of a non-metal or metalloid to those atoms.", "Electrons between the atoms, as in an electride, count as an atom's unless the density has a maximum there.", "The values leave out spin–orbit coupling."], "values": {"mean_charges_e": {"Sc": 1.47, "Zr": 1.16, "Sn": -1.6}, "charges_of_unlike_sites_e": {"Zr1": 1.11, "Zr2": 1.18, "Sn1": -1.55, "Sn2": -1.65}, "mean_basin_volumes_Å3": {"Sc": 13.7, "Zr": 17.5, "Sn": 32.8}}, "structure": {"cell": {"a": 7.766, "b": 7.772, "c": 7.486, "beta": 110.96}, "sites": [["Sc", "4e", 0.317, 0.1708, 0.4478], ["Zr", "2a", 0, 0, 0], ["Zr", "4e", 0.2469, 0.6801, 0.2573], ["Sn", "4e", 0.0284, 0.139, 0.6432], ["Sn", "4e", 0.4192, 0.5272, 0.6609]], "relaxed_in": "r²SCAN", "starting_structure": "a guess, made by putting other elements into a known structure and scaling its cell"}, "ground_state": {"method": "r²SCAN", "program": "our DFT code", "energy_above_hull_meV_per_atom": 36, "magnetic_order": "none"}, "run_times": {"this_property": ["Our DFT code, r²SCAN single point with Bader charges (18 atoms, 240 k-points): 54 s on 16 vCPUs (Intel Xeon)."]}}